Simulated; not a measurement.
{"series": "Wet etching by F⁻, with 3 further water molecules: Si–OH, with OH or F on the centre", "what_changes": "the number of F groups on the centre", "about": "These values are gathered from the members' own records, and the series may have further members that aren't given here. A pair of members is compared in the methods that have both. The methods disagree on it if two put it in opposite orders, each by more than any stated margin, and it's otherwise too close to tell if one is within that margin. Signs are counted likewise. A percentage is null where the mean size is within the margin. Agreement between methods doesn't show that they're right.", "quantities": [{"quantity": "the free-energy barrier at 25 °C, in kJ/mol, as the largest rise from the separate reactants, their complex or an intermediate", "methods_and_checks": ["Each cluster is a free molecule, whose name gives the bond that breaks after a dash, or as atoms 1 and 2 of its SMILES, and one step's rate isn't a film's etch rate. The functionals' values are def2-TZVPD single points by PySCF 2.15.1, in SMD water unless another continuum is named, on B3LYP-D4's structures, which a learned potential proposed, and with B3LYP-D4's vibrations. Any CCSD(T) is Psi4 1.11's DLPNO, with MP2's correction to the basis limit and ωB97M-V's solvation. The separate reactants are the cluster alone, and the etchant with its waters, each at 1 mol/L but for water, which is pure. Every method's barrier is along the path whose top is the lowest found by ωB97M-V, though it may start from a minimum beside that path, and every method's highest free energy is on that same path, which needn't be the lowest by the other methods. These calculations missed their check against measurements. ωB97M-V's barriers are 13 kJ/mol (17%) off on average for molecules in water, and order 49 of 53 clearly different pairs rightly, but its differences are about as far off as the measured ones are large. Against films' etch rates it's 27 kJ/mol (30%) off for Si, Ge and their compounds, and 44 (54%) too low for metals' oxides. It orders only 24 of 35 clear pairs of films rightly, and wrongly makes nitride faster than silica in dilute HF, and Ge slower than Si in H₂O₂."], "members": [{"member": "Si(OH)₃–OH", "note": "Associative.", "ωB97M-V": 75.6, "PBE0-D3(BJ)": 72.2, "r²SCAN-D4": 61.9, "LC-ωPBE-D3(BJ)": 82.8, "CCSD(T)": 78.6, "ωB97M-V in C-PCM": 66.3}, {"member": "Si(OH)₂F–OH", "note": "Associative.", "ωB97M-V": 74.8, "PBE0-D3(BJ)": 74.6, "r²SCAN-D4": 66.5, "LC-ωPBE-D3(BJ)": 84.1, "CCSD(T)": 78.4, "ωB97M-V in C-PCM": 69.1}, {"member": "Si(OH)F₂–OH", "note": "Associative.", "ωB97M-V": 81.3, "PBE0-D3(BJ)": 72.8, "r²SCAN-D4": 66.5, "LC-ωPBE-D3(BJ)": 78.7, "CCSD(T)": 86.2, "ωB97M-V in C-PCM": 76.9}], "agreement": {"margin": 4.0, "all methods": {"on_each_member's_sign": {"agree": 3, "disagree": 0}, "on_each_pair's_order": {"agree": 0, "disagree": 2, "too_close_to_tell": 1}}, "PBE0-D3(BJ) against ωB97M-V": {"on_each_member's_sign": {"agree": 3, "disagree": 0}, "on_each_pair's_order": {"agree": 0, "disagree": 0, "too_close_to_tell": 3}, "mean_difference": -4.03, "mean_absolute_difference_as_percent_of_the_mean_size": 5.2, "mean_absolute_difference_in_changes_between_members_as_percent_of_their_mean_size": 127.7}, "r²SCAN-D4 against ωB97M-V": {"on_each_member's_sign": {"agree": 3, "disagree": 0}, "on_each_pair's_order": {"agree": 1, "disagree": 0, "too_close_to_tell": 2}, "mean_difference": -12.3, "mean_absolute_difference_as_percent_of_the_mean_size": 15.9, "mean_absolute_difference_in_changes_between_members_as_percent_of_their_mean_size": 100.0}, "LC-ωPBE-D3(BJ) against ωB97M-V": {"on_each_member's_sign": {"agree": 3, "disagree": 0}, "on_each_pair's_order": {"agree": 0, "disagree": 2, "too_close_to_tell": 1}, "mean_difference": 4.63, "mean_absolute_difference_as_percent_of_the_mean_size": 8.2, "mean_absolute_difference_in_changes_between_members_as_percent_of_their_mean_size": 183.1}, "CCSD(T) against ωB97M-V": {"on_each_member's_sign": {"agree": 3, "disagree": 0}, "on_each_pair's_order": {"agree": 2, "disagree": 0, "too_close_to_tell": 1}, "mean_difference": 3.83, "mean_absolute_difference_as_percent_of_the_mean_size": 5.0, "mean_absolute_difference_in_changes_between_members_as_percent_of_their_mean_size": 29.2}, "ωB97M-V in C-PCM against ωB97M-V": {"on_each_member's_sign": {"agree": 3, "disagree": 0}, "on_each_pair's_order": {"agree": 2, "disagree": 0, "too_close_to_tell": 1}, "mean_difference": -6.47, "mean_absolute_difference_as_percent_of_the_mean_size": 8.4, "mean_absolute_difference_in_changes_between_members_as_percent_of_their_mean_size": 75.4}}}, {"quantity": "the path's highest free energy above the separate reactants at 25 °C, in kJ/mol", "methods_and_checks": ["Each cluster is a free molecule, whose name gives the bond that breaks after a dash, or as atoms 1 and 2 of its SMILES, and one step's rate isn't a film's etch rate. The functionals' values are def2-TZVPD single points by PySCF 2.15.1, in SMD water unless another continuum is named, on B3LYP-D4's structures, which a learned potential proposed, and with B3LYP-D4's vibrations. Any CCSD(T) is Psi4 1.11's DLPNO, with MP2's correction to the basis limit and ωB97M-V's solvation. The separate reactants are the cluster alone, and the etchant with its waters, each at 1 mol/L but for water, which is pure. Every method's barrier is along the path whose top is the lowest found by ωB97M-V, though it may start from a minimum beside that path, and every method's highest free energy is on that same path, which needn't be the lowest by the other methods. These calculations missed their check against measurements. ωB97M-V's barriers are 13 kJ/mol (17%) off on average for molecules in water, and order 49 of 53 clearly different pairs rightly, but its differences are about as far off as the measured ones are large. Against films' etch rates it's 27 kJ/mol (30%) off for Si, Ge and their compounds, and 44 (54%) too low for metals' oxides. It orders only 24 of 35 clear pairs of films rightly, and wrongly makes nitride faster than silica in dilute HF, and Ge slower than Si in H₂O₂."], "members": [{"member": "Si(OH)₃–OH", "ωB97M-V": 75.6, "PBE0-D3(BJ)": 72.2, "r²SCAN-D4": 61.9, "LC-ωPBE-D3(BJ)": 82.8, "CCSD(T)": 78.6, "ωB97M-V in C-PCM": 66.3}, {"member": "Si(OH)₂F–OH", "ωB97M-V": 74.8, "PBE0-D3(BJ)": 72.0, "r²SCAN-D4": 59.8, "LC-ωPBE-D3(BJ)": 84.1, "CCSD(T)": 78.4, "ωB97M-V in C-PCM": 64.1}, {"member": "Si(OH)F₂–OH", "ωB97M-V": 67.7, "PBE0-D3(BJ)": 63.7, "r²SCAN-D4": 51.6, "LC-ωPBE-D3(BJ)": 73.2, "CCSD(T)": 72.6, "ωB97M-V in C-PCM": 57.8}], "agreement": {"margin": 4.0, "all methods": {"on_each_member's_sign": {"agree": 3, "disagree": 0}, "on_each_pair's_order": {"agree": 2, "disagree": 0, "too_close_to_tell": 1}}, "PBE0-D3(BJ) against ωB97M-V": {"on_each_member's_sign": {"agree": 3, "disagree": 0}, "on_each_pair's_order": {"agree": 2, "disagree": 0, "too_close_to_tell": 1}, "mean_difference": -3.4, "mean_absolute_difference_as_percent_of_the_mean_size": 4.7, "mean_absolute_difference_in_changes_between_members_as_percent_of_their_mean_size": 15.2}, "r²SCAN-D4 against ωB97M-V": {"on_each_member's_sign": {"agree": 3, "disagree": 0}, "on_each_pair's_order": {"agree": 2, "disagree": 0, "too_close_to_tell": 1}, "mean_difference": -14.9, "mean_absolute_difference_as_percent_of_the_mean_size": 20.5, "mean_absolute_difference_in_changes_between_members_as_percent_of_their_mean_size": 30.4}, "LC-ωPBE-D3(BJ) against ωB97M-V": {"on_each_member's_sign": {"agree": 3, "disagree": 0}, "on_each_pair's_order": {"agree": 2, "disagree": 0, "too_close_to_tell": 1}, "mean_difference": 7.33, "mean_absolute_difference_as_percent_of_the_mean_size": 10.1, "mean_absolute_difference_in_changes_between_members_as_percent_of_their_mean_size": 48.1}, "CCSD(T) against ωB97M-V": {"on_each_member's_sign": {"agree": 3, "disagree": 0}, "on_each_pair's_order": {"agree": 2, "disagree": 0, "too_close_to_tell": 1}, "mean_difference": 3.83, "mean_absolute_difference_as_percent_of_the_mean_size": 5.3, "mean_absolute_difference_in_changes_between_members_as_percent_of_their_mean_size": 24.1}, "ωB97M-V in C-PCM against ωB97M-V": {"on_each_member's_sign": {"agree": 3, "disagree": 0}, "on_each_pair's_order": {"agree": 2, "disagree": 0, "too_close_to_tell": 1}, "mean_difference": -9.97, "mean_absolute_difference_as_percent_of_the_mean_size": 13.7, "mean_absolute_difference_in_changes_between_members_as_percent_of_their_mean_size": 17.7}}}]}